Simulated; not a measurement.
{"material": "P6₃/mmc V₂AlC(0001) on P3₁21 GeO₂(10-11)", "family": "metals on semiconductors and insulators", "design": {"substrate": "GeO2 P3_121", "film": "V2AlC", "fit": 1}, "method": "One abrupt interface between two stoichiometric slabs in vacuum, at 0 K, with the film strained to the substrate. Indices are on the axes of each space group's standard setting. Each crystal was relaxed beforehand in r²SCAN+rVV10 in VASP. The learned potential PET-MAD ranked its faces and endings, and with D3 chose the arrangement, and but for magnetic metals and some other magnets set the film's thinning and inner displacements and each slab's far face, which DFT holds as they are. r²SCAN+rVV10 in our DFT code (PAW, 480 eV, dipole correction) relaxed up to 6 Å on each side of the interface, and the same atoms of each slab alone, for up to three pairs of endings. The values are those of the pair with the highest work of separation less the cost of its two cuts, which is the potential's less what the bare slabs gain in DFT. Band edges are those of the unstrained bulk crystals in HSE06, plus any spin–orbit shift from r²SCAN in VASP, lined up by the atoms' potentials in each slab's middle, and followed to the interface along any field there.", "check_against_measurements": {"summary": "The barriers were compared with published measurements on 249 pairs, whatever face was measured and with a pair's two barriers related by its measured gap, and were 0.45 eV off for electrons and 0.53 for holes (root mean square), with the largest misses on wide gaps. Their differences between two substrates under one metal beat predicting none, though for electrons only narrowly without the gaps of over 5 eV, but those between two metals on one substrate didn't: they were 0.44 eV off against 0.38, though 70% of those measured at 0.2 eV or more had the right sign. The works were compared with those of 62 pairs, mostly from liquid drops on ceramics or glass and then raised by 28% (the median by which the solid metals' calculated surface energies exceed their liquids' measured surface tensions), and were 0.76 J/m² too high on average, most of all on nitrides, SiC and diamond, and their differences were worse than predicting none (1.04 against 0.54 J/m²). The dipole is unchecked. Where two metals' barriers were calculated to differ by 0.65 eV or more, the measured difference was typically a third of that, so a ranking of metals is the calculation's, and may not hold in real contacts. The 25 electron barriers that were calculated at 0.6 eV or less, with 1.5 eV or more for holes, were 0.5 eV too low on average. About a fifth of the library was added after this comparison: most of its magnets, ordered alloys and semimetals, every crystal of over 24 atoms, and those with Pr, Nd or a noble gas. Eleven electron barriers with those metals, seven of them Cr's, were then 0.77 eV off, or 0.43 without Cr on BN, which was 2.2 eV too low. Three more were stopped unfinished.", "properties": {"electron barrier": {"bar": "missed, with an error in a change of substrate of 0.63 eV, against a bar of 0.40 and 1.31 for predicting no change", "least_change_taken_as_resolved": "0.65 eV"}, "hole barrier": {"bar": "missed, with an error in a change of substrate of 0.80 eV, against a bar of 0.40 and 1.71 for predicting no change", "least_change_taken_as_resolved": "0.8 eV"}}, "failed": {"a barrier's change between two metals on one substrate": "an error of 0.44 eV, against a bar of 0.40 and 0.38 for predicting no change", "work of separation": "an error in a change of 1.04 J/m², against a bar of 0.45 and 0.54 for predicting no change"}}, "known_limit": "Against measurements of liquid metals on crystals with a gap, this method's works of separation did worse than predicting no change. They are those of ideal, clean faces, and can be many times the measured ones, above all on diamond, SiC and nitrides.", "warnings": ["Nothing tests how far the two crystals would react in time, or whether this interface could be grown. Other faces, endings or oxygen contents can give very different values."], "caution": "Some of these results are doubtful; see the notes after them.", "substrate": {"formula": "GeO2", "space_group": "P3_121", "lattice_lengths_A": [4.927, 4.927, 5.651], "face": "(10-11)", "cells_in_the_ending": 1, "outer_planes_before_relaxing": "O, GeO at 0.9 Å, GeO₂ at 1.3 Å, GeO at 1.8 Å", "on_the_relaxed_bare_face": "each element's outermost atom lies at a depth of 0.0 Å for O and 1.1 Å for Ge", "hse06_gap_eV": 5.43, "r2scan_rvv10_gap_without_spin_orbit_coupling_eV": 4.14, "spin_orbit_coupling_included": true, "bare_ionisation_energy_eV": 9.53, "bare_electron_affinity_eV": 4.1}, "film": {"formula": "V2AlC", "space_group": "P6_3/mmc", "lattice_lengths_A": [2.88, 2.88, 13.097], "face": "(0001)", "cells_in_the_ending": 1, "outer_planes_before_relaxing": "V, C at 1.1 Å, V at 2.3 Å", "on_the_relaxed_bare_face": "each element's outermost atom lies at a depth of 0.0 Å for V, 1.1 Å for C and 4.4 Å for Al", "note": "The lattice lengths are the unstrained crystal's, and the bare levels the strained film's.", "bare_work_function_eV": 4.96}, "fit": "5 cells of V₂AlC(0001) on 1 of GeO₂(10-11), with [1-100] along [1-210], in 34.9 Å² and 94 atoms; the film is strained by −1.2% and −1.6% in the plane and +0.8% along its normal", "values": {"electron_barrier_eV": 0.21, "hole_barrier_eV": 5.22, "work_of_separation_J_per_m2": 3.05, "shortest_distance_across_A": 1.92, "interface_dipole_eV": 0.66}, "standard_errors": {"electron_barrier_eV": 0.2, "hole_barrier_eV": 0.2, "interface_dipole_eV": 0.2}, "definitions": {"electron_barrier_eV": "The substrate's conduction edge less the Fermi level.", "hole_barrier_eV": "The Fermi level less the substrate's valence edge.", "work_of_separation_J_per_m2": "The energy to part the interface into two relaxed slabs, with the film still strained.", "shortest_distance_across_A": "The shortest distance between an atom of the substrate and one of the film.", "interface_dipole_eV": "How far joining raises the film's levels against the substrate's, from where a common vacuum level puts them.", "standard_errors": "Rough allowances for tied endings, a field in a slab, charge in r²SCAN's bands or a semimetal's gap on the k-mesh. They aren't statistical, and leave out the method's own error."}, "search": ["the learned potential PET-MAD, with D3's dispersion, relaxed 32 placings of 2 pairs of endings, and has a work of separation of 3.60 J/m² for this one", "GeO₂ ends, before relaxing and in one cell of its face, in O, GeO at 0.9 Å, GeO₂ at 1.3 Å, GeO at 1.8 Å", "V₂AlC ends, before relaxing and in one cell of its face, in V, C at 1.1 Å, V at 2.3 Å"], "other_endings": [], "bonding": "shortest distance across 1.92 Å (V–O, the film's atom first); contacts within 1.17 times their covalent radii and 0.7 Å of both atoms' shortest: V–O 17.2 per nm² at 1.92–2.51 Å, V–Ge 8.6 per nm² at 2.41–2.89 Å", "structure": {"cell_A": [[4.927, 0.0, 0.0], [-2.464, 7.081, 0.0], [0.0, 0.0, 46.08]], "symbols": "O O Ge O Ge O Ge O O O O Ge O Ge O Ge O O O O Ge O Ge O Ge O O O O Ge O Ge O Ge O O O O Ge O Ge O Ge O O O O Ge O Ge O Ge O O Al V C V Al V C V Al V C V Al V C V Al V C V Al V C V Al V C V Al V C V Al V C V Al V C V", "substrate_atoms": 54, "positions_from_the_learned_potential_A": [[1.52, 1.93, 7.01], [-0.45, 4.03, 7.71], [1.49, 7.06, 9.1], [2.32, 5.78, 8.3], [0.6, 2.66, 8.16], [-0.18, 6.81, 8.85], [-1.0, 5.26, 8.75], [-0.54, 1.62, 9.16], [1.4, 3.35, 9.64], [-1.03, 4.8, 10.46], [1.8, 6.72, 11.06], [1.16, 2.75, 11.23], [2.0, 1.22, 11.53], [2.81, 5.28, 11.7], [-0.42, 2.46, 11.92], [3.62, 1.0, 12.12], [1.73, 4.05, 12.27], [-1.17, 5.78, 13.05], [3.76, 0.46, 13.76], [1.73, 2.19, 14.55], [-1.36, 5.3, 14.73], [-0.56, 3.77, 15.02], [2.73, 0.87, 15.11], [1.91, 5.05, 15.21], [1.1, 3.52, 15.5], [-0.74, 6.62, 15.67], [3.76, 1.27, 16.46], [1.3, 3.04, 17.17], [-0.74, 4.77, 17.96], [3.56, 0.79, 18.13], [1.91, 6.34, 18.42], [0.26, 3.44, 18.52], [1.91, 0.54, 18.61], [-1.36, 6.09, 18.9], [4.19, 2.12, 19.08], [1.3, 3.85, 19.86], [-1.17, 5.61, 20.58], [4.19, 0.25, 21.4], [1.07, 3.36, 21.51], [1.86, 1.83, 21.87], [2.7, 5.97, 21.9], [-0.59, 3.12, 22.0], [3.54, 1.6, 22.27], [1.68, 4.68, 22.47], [-1.26, 6.3, 23.34], [3.63, 1.2, 24.01], [1.37, 2.97, 24.61], [-1.59, 5.89, 24.99], [-0.76, 4.51, 25.71], [2.36, 1.62, 25.09], [1.7, 5.77, 25.63], [0.99, 4.07, 26.01], [1.46, 0.25, 25.82], [2.92, 1.94, 26.75], [2.71, 4.63, 39.07], [1.88, 6.05, 36.86], [1.05, 4.63, 35.73], [2.7, 4.63, 34.58], [1.87, 6.05, 32.42], [2.7, 4.64, 30.27], [1.04, 4.65, 29.15], [1.85, 5.98, 27.98], [0.24, 0.39, 39.07], [-0.59, 1.8, 36.86], [3.52, 0.38, 35.73], [0.23, 0.38, 34.58], [-0.59, 1.8, 32.42], [0.23, 0.37, 30.23], [3.51, 0.37, 29.06], [-0.6, 1.84, 28.06], [0.24, 6.05, 39.07], [1.88, 0.38, 36.86], [-1.41, 6.05, 35.73], [0.23, 6.05, 34.58], [1.87, 0.38, 32.42], [0.2, 6.08, 30.24], [-1.43, 6.06, 29.05], [1.88, 0.44, 27.92], [0.24, 3.22, 39.07], [-0.59, 4.63, 36.86], [3.52, 3.22, 35.73], [0.23, 3.22, 34.58], [-0.59, 4.63, 32.42], [0.25, 3.21, 30.29], [3.54, 3.22, 29.17], [-0.6, 4.63, 28.02], [2.71, 1.8, 39.07], [1.88, 3.22, 36.86], [1.05, 1.8, 35.73], [2.7, 1.8, 34.58], [1.87, 3.22, 32.42], [2.7, 1.78, 30.3], [1.07, 1.79, 29.13], [1.89, 3.2, 28.04]], "relaxed_positions_A": [[1.52, 1.93, 7.01], [-0.45, 4.03, 7.71], [1.49, 7.06, 9.1], [2.32, 5.78, 8.3], [0.6, 2.66, 8.16], [-0.18, 6.81, 8.85], [-1.0, 5.26, 8.75], [-0.54, 1.62, 9.16], [1.4, 3.35, 9.64], [-1.03, 4.8, 10.46], [1.8, 6.72, 11.06], [1.16, 2.75, 11.23], [2.0, 1.22, 11.53], [2.81, 5.28, 11.7], [-0.42, 2.46, 11.92], [3.62, 1.0, 12.12], [1.73, 4.05, 12.27], [-1.17, 5.78, 13.05], [3.76, 0.46, 13.76], [1.73, 2.19, 14.55], [-1.36, 5.3, 14.73], [-0.56, 3.77, 15.02], [2.73, 0.87, 15.11], [1.91, 5.05, 15.21], [1.1, 3.52, 15.5], [-0.74, 6.62, 15.67], [3.76, 1.27, 16.46], [1.3, 3.04, 17.17], [-0.74, 4.77, 17.96], [3.56, 0.79, 18.13], [1.91, 6.34, 18.42], [0.26, 3.44, 18.52], [1.91, 0.54, 18.61], [-1.36, 6.09, 18.9], [4.19, 2.12, 19.08], [1.3, 3.85, 19.86], [-1.17, 5.61, 20.58], [4.21, 0.27, 21.39], [1.07, 3.36, 21.53], [1.88, 1.82, 21.81], [2.72, 5.99, 21.92], [-0.59, 3.12, 21.99], [3.54, 1.59, 22.29], [1.67, 4.71, 22.45], [-1.21, 6.29, 23.32], [3.63, 1.18, 23.99], [1.46, 2.98, 24.57], [-1.56, 5.87, 24.99], [-0.73, 4.49, 25.69], [2.38, 1.63, 25.12], [1.71, 5.76, 25.51], [1.04, 4.08, 26.01], [1.49, 0.24, 25.8], [2.97, 1.92, 26.76], [2.7, 4.62, 39.12], [1.87, 6.04, 36.91], [1.05, 4.62, 35.77], [2.69, 4.62, 34.62], [1.87, 6.04, 32.47], [2.68, 4.63, 30.29], [1.03, 4.64, 29.18], [1.87, 5.99, 28.01], [0.24, 0.38, 39.12], [-0.59, 1.79, 36.91], [3.51, 0.37, 35.77], [0.23, 0.37, 34.62], [-0.59, 1.79, 32.47], [0.23, 0.36, 30.28], [3.51, 0.36, 29.1], [-0.6, 1.81, 28.11], [0.24, 6.04, 39.12], [1.87, 0.37, 36.91], [-1.41, 6.04, 35.77], [0.23, 6.04, 34.62], [1.87, 0.37, 32.47], [0.21, 6.07, 30.27], [-1.43, 6.04, 29.12], [1.84, 0.42, 27.95], [0.24, 3.21, 39.12], [-0.59, 4.62, 36.91], [3.51, 3.21, 35.77], [0.23, 3.21, 34.62], [-0.59, 4.62, 32.47], [0.25, 3.21, 30.32], [3.53, 3.22, 29.19], [-0.6, 4.64, 28.06], [2.7, 1.79, 39.12], [1.87, 3.21, 36.91], [1.05, 1.79, 35.77], [2.69, 1.79, 34.62], [1.87, 3.21, 32.47], [2.7, 1.77, 30.31], [1.07, 1.77, 29.2], [1.86, 3.17, 28.08]], "largest_force_eV_per_A": 0.076}, "notes_on_the_results": {"warnings": ["Alone, the slab of GeO₂ has states deep in its gap, as a face that isn't fully reconstructed does. Its bare levels, the dipole and the work may therefore be far from a real surface's, and so may the line-up where the crystals hardly bond.", "The Fermi level has reached r²SCAN's own conduction band, whose carriers hold it back, so the barriers are less sure. The edges are read just behind the relaxed atoms.", "Alone, the slab of GeO₂ has rearranged, moving an atom of O by 2.0 Å. Its bare levels are that slab's, and the work is measured against it."]}, "run_times": ["structure search with the learned potential PET-MAD and D3 (94 atoms): 283 s on 16 vCPUs (AMD EPYC).", "r²SCAN+rVV10 potentials and edges of a bulk crystal in our DFT code (9 atoms): 4 s on 16 vCPUs (AMD EPYC).", "HSE06 band edges of a bulk crystal in our DFT code (9 atoms): 9 s on 16 vCPUs (AMD EPYC).", "r²SCAN+rVV10 relaxation of a slab in our DFT code, 3 runs (40 to 94 atoms): 34 to 251 s each on 16 vCPUs (Intel Xeon).", "r²SCAN+rVV10 single point of a slab in our DFT code, 3 runs (40 to 94 atoms): 86 to 411 s each on 16 vCPUs (Intel Xeon)."]}